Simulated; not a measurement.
{"title": "Diffusion of Mg through Ta₂N, as an interstitial", "series": ["Guests in Ta₂N, between the sites", "Mg in conducting nitrides, between the sites"], "method": "Plane-wave PAW DFT in our DFT code, in a neutral periodic cell of the ideal crystal, of fixed size, at 0 K, with no zero-point energy or spin–orbit coupling. The learned potential PET-OMat-S 1.0 proposed starting structures, and gives none of the values. r²SCAN relaxed them with quicker settings: a 2×2×2 k-mesh, a smearing of 0.2 eV, coarser grids, larger cores for a host's late metals, and plane waves that fade out around 390 eV. r²SCAN's energies are single points at those structures, on a 6×6×6 mesh (interpolated from a coarser one) with that cutoff at 510 eV and a search for lower electronic and magnetic states, and are extrapolated from a smearing of 0.1 eV to none. PBEsol, RPBE and optB86b-vdW gave single points on the coarse mesh, with spin only where r²SCAN has moments and with those structures stretched to each one's own lattice, and take r²SCAN's correction for the mesh. Tantalum has 13 valence electrons.", "search": "The potential found 17 forms and tried 61 paths between them. r²SCAN then made 19 relaxations, screened the saddles that could matter by single points, and made 8 climbing-image elastic bands, from bent starts. No saddle's vibrations were calculated. The search lets the guest push out a host atom that stays near, but adds no other defect to the ideal crystal. This is diffusion through the perfect lattice, while in a real film grain boundaries are often much faster.", "definitions": "The migration barrier is the highest saddle of the lowest path found on which the guest can travel without end, over the defect's lowest form. The highest saddle over the guest's own element is the solution energy plus the barrier. The guest comes from hexagonal close-packed Mg. A relaxation volume is by how much the defect would swell the crystal at a fixed shape (which the bulk modulus also assumes), and directions are on the conventional cell's three axes.", "known_errors": "Interstitials' barriers in compounds haven't been checked against measurements. In tests, a final mesh 1.6 times as dense moved 9 barriers by 0.01 eV on average (0.4% of their size, and 0.03 eV at most), and 21 vacancies' formation energies by 0.03 eV on average (1.4% of their size, and 0.13 eV at most). Cells of twice the size moved 14 barriers by 0.09 eV on average (3.0% of their size, and 0.39 eV at most), and 12 vacancies' formation energies by 0.07 eV on average (2.3% of their size, and 0.29 eV at most). VASP in our DFT code's place moved 7 barriers by 0.01 eV on average (0.3% of their size, and 0.02 eV at most), and 4 vacancies' formation energies by 0.01 eV on average (0.3% of their size, and 0.02 eV at most). The search can miss a lower path or form. Of 53 routes that a test searched again, twice as hard and with other potentials, 4 ended with a saddle or a resting form over 0.1 eV lower, and 2 with one that much higher, by up to 23% of the barrier. ", "host": {"name": "Ta₂N", "structure": "ε-Fe₂N type, a hexagonal metal with half its octahedral holes filled", "space_group": "P-31m (162)", "r²SCAN lattice constants, Å": [5.29, 5.29, 4.931], "r²SCAN bulk modulus, GPa": 298, "supercell": "108 sites, at least 11.67 Å from their images", "formation energy, eV per atom": {"r²SCAN": -1.03, "PBEsol": -1.06, "RPBE": -0.78, "optB86b-vdW": -1.03}, "r²SCAN mean Bader charges, e": {"Ta": 0.93, "N": -1.86}, "r²SCAN chemical potentials, in eV from the pure elements'": {"Ta-rich": {"Ta": 0.0, "N": -3.09}, "N-rich": {"Ta": -1.54, "N": 0.0}}}, "values": {"migration barrier, eV": {"r²SCAN": 1.16, "PBEsol": 1.09, "RPBE": 1.07, "optB86b-vdW": 1.08}, "solution energy, eV": {"r²SCAN": 8.21, "PBEsol": 8.07, "RPBE": 7.98, "optB86b-vdW": 7.85}, "highest saddle over the guest's own element, eV": {"r²SCAN": 9.37, "PBEsol": 9.16, "RPBE": 9.05, "optB86b-vdW": 8.93}, "directions": "That barrier is for travel within the (0 0 1) plane or any equivalent.", "migration barrier in all three dimensions, eV": {"r²SCAN": 1.2, "PBEsol": 1.36, "RPBE": 1.18, "optB86b-vdW": 1.28}, "agreement": "r²SCAN, PBEsol, RPBE and optB86b-vdW put the migration barrier from 1.07 to 1.16 eV, a spread of 8% of r²SCAN's value."}, "rates": {"about": "Each is log₁₀ of a rate in s⁻¹, as ν exp(−E/kT) with that functional's energy. ν is 4.9 THz, the frequency in a sine-shaped well of the limiting hop's r²SCAN height, length and mass. That leaves out the entropy and the number of equivalent hops, which can add two or more decades, and an error of 0.1 eV is 0.75 decades at 400 °C.", "one interstitial's passages over the highest saddle": {"100 °C": {"r²SCAN": -2.9, "PBEsol": -2.1, "RPBE": -1.7, "optB86b-vdW": -1.9}, "400 °C": {"r²SCAN": 4.0, "PBEsol": 4.5, "RPBE": 4.7, "optB86b-vdW": 4.6}, "800 °C": {"r²SCAN": 7.3, "PBEsol": 7.6, "RPBE": 7.7, "optB86b-vdW": 7.6}}}, "the lowest form, in r²SCAN": {"form": "The guest lies off the sites, 2.04 Å from the nearest.", "guest's nearest atoms' distances, Å": {"N": [2.22, 2.7], "Ta": [2.38, 2.38, 2.38, 2.46, 2.46, 2.46]}, "guest's Bader charge, e": 1.37, "guest's Bader volume, Å³": 4.6, "guest's moment, μB": 0.0, "relaxation volume, Å³": 16.2, "atoms around the guest (x y z from it, Å)": "N 0.00 0.00 2.22; Ta -1.15 -1.69 1.22; Ta -0.88 1.84 1.22; Ta 2.04 -0.16 1.22; Ta -1.90 -0.10 -1.55; Ta 0.86 1.70 -1.55; Ta 1.04 -1.60 -1.55; N 0.00 0.00 -2.70; N -2.70 -1.57 -0.20; N 0.00 3.12 -0.20; N 2.71 -1.56 -0.20"}, "the highest saddle, in r²SCAN": {"on a hop in which": "the guest moves 3.08 Å", "guest's nearest atoms' distances, Å": {"Ta": [2.24, 2.24, 2.66, 2.66, 2.67, 2.67], "N": [2.67, 2.69]}, "guest's Bader charge, e": 1.32, "guest's Bader volume, Å³": 5.3, "guest's moment, μB": 0.0, "relaxation volume, Å³": 16.3, "atoms around the guest (x y z from it, Å)": "Ta -0.68 1.17 -1.79; Ta 0.68 -1.17 1.79; Ta -0.41 -2.32 -1.24; Ta -2.21 0.80 1.26; Ta 2.22 -0.81 -1.24; Ta 0.41 2.31 1.26; N -1.34 2.32 0.00; N 1.34 -2.33 0.02; N -1.35 -0.74 -2.56; N 1.31 0.80 -2.56; N -1.31 -0.80 2.57; N 1.35 0.73 2.57; Ta -3.03 -0.74 -1.23; Ta 2.16 2.25 -1.23; Ta -2.15 -2.26 1.24; Ta 3.03 0.74 1.24"}, "path": {"about": "Energies here are r²SCAN's with the quicker settings, over form A, which is the lowest with the final ones. These hops can be repeated without end, and each round advances the guest by 5.29 Å along [1 0 0] on average.", "forms": {"A": {"energy, eV": 0.0, "form": "The guest lies off the sites, 2.04 Å from the nearest."}}, "hops": [{"from": "A", "to": "A", "in which": "the guest moves 3.08 Å", "top, eV": 1.14}, {"from": "A", "to": "A", "in which": "the guest moves 3.08 Å", "top, eV": 1.14}]}, "run_times": ["r²SCAN relaxation of the perfect supercell, in our DFT code (108 atoms): 62 s on 16 vCPUs (AMD EPYC).", "r²SCAN single points at the full cutoff, on the fine mesh with a search for lower electronic states, and on the coarse mesh, in our DFT code, 5 runs (108 to 109 atoms): 356 to 1,116 s each on 32 vCPUs (AMD EPYC, Intel Xeon).", "single points in PBEsol, RPBE, optB86b-vdW, in our DFT code, 2 runs (108 to 109 atoms): 112 to 884 s each on 8 vCPUs (AMD EPYC, AMD EPYC 9755).", "relaxations of a reference crystal or molecule in each functional, in our DFT code, 8 runs (1 to 9 atoms): 5 to 60 s each on 8 vCPUs (AMD EPYC).", "a search for forms and paths with the learned potential PET-OMat-S 1.0, which only proposes structures, 2 runs (109 atoms): 803 to 1,902 s each on 8 vCPUs (AMD EPYC, Intel Xeon).", "a stretch of the search for the lowest path, which is many r²SCAN relaxations and elastic bands, in our DFT code, 3 runs (109 atoms): 2,395 to 3,048 s each on 16 vCPUs (AMD EPYC, Intel Xeon)."]}